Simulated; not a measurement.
{"formula": "NiIrSn2", "space_group": "Pmma", "property": "orbital make-up of the electronic states", "method": {"name": "r²SCAN, with Löwdin's projections of the states", "program": "our DFT code", "known_error": "In our tests on 61 crystals, our DFT code and VASP agreed within 0.05 eV on a centre and 1 point on a share nine times in ten, but another choice of orbitals often changes a share by 10 to 60% of itself, and typically moves a centre by 0.1 eV, or by 0.3 for an early metal's d and 0.7 for a metal's p."}, "notes": ["Our DFT code projects the states on free atoms' orbitals, made orthogonal by Löwdin's method, and our own script averages over energy, so counts and shares are approximate.", "A shell's centre is the mean energy of the middle 80% of its filled states, over all its element's atoms, and its marks are the means around their 10% and 90% points. Its count includes its share of the bonds, so a formally empty shell has one too.", "Energies are from the Fermi level, and states are counted down to −12 eV, or −17 for Sn 5s and Sn 5p. A shell may have gaps between its marks, so its centre is a mean and needn't be a level. Weight in a distant band can pull a mark far out, and the centre too.", "Densities of states are of both spins, and are converged to about 5%, except beside narrow peaks and in dips. Those at the Fermi level are averaged over about 0.1 eV, so beside a steep edge they take in its tail.", "The rest of the states lies in shells that aren't named, such as most elements' outer s, or in no orbital, as between the atoms. Most metals' empty p shells aren't projected on, so their neighbours' counts and shares take in part of that weight.", "These states are calculated without spin–orbit coupling, which would split Ir 5d and Sn 5p."], "caution": "The crystal's structure or ground state is in some doubt; see the notes after the results.", "structure": {"cell": {"a": 5.462, "b": 3.942, "c": 6.836}, "sites": [["Ni", "2a", 0, 0, 0], ["Ir", "2d", 0, 0.5, 0.5], ["Sn", "2e", 0.25, 0, 0.3226], ["Sn", "2f", 0.25, 0.5, 0.8414]], "relaxed_in": "r²SCAN", "starting_structure": "a guess, made by putting other elements into a known structure and scaling its cell"}, "values": {"filled_shells": {"Ni 3d": {"electrons_per_atom": 8.9, "centre_eV": -1.9, "lower_mark_eV": -3.1, "upper_mark_eV": -1.0}, "Ir 5d": {"electrons_per_atom": 8.2, "centre_eV": -2.65, "lower_mark_eV": -5.2, "upper_mark_eV": -0.7}, "Sn 5s": {"electrons_per_atom": 1.5, "centre_eV": -7.6, "lower_mark_eV": -9.8, "upper_mark_eV": -3.1}, "Sn 5p": {"electrons_per_atom": 2.6, "centre_eV": -3.47, "lower_mark_eV": -7.1, "upper_mark_eV": -0.9}}, "states_at_the_fermi_level_per_eV_per_atom": 0.48, "mean_states_per_eV_per_atom_in_ranges_from_the_fermi_level": {"−1.5 to 0 eV": 0.89, "−0.3 to 0 eV": 0.58, "0 to 0.3 eV": 0.4, "0 to 1.5 eV": 0.37}, "shares_at_the_fermi_level_percent": {"Sn 5p": 33, "Ir 5d": 28, "Ni 3d": 27, "Sn 5s": 6, "the rest": 6}, "states_at_the_fermi_level_per_eV_per_atom_of_its_element": {"Ni 3d": 0.52, "Ir 5d": 0.54, "Sn 5s": 0.054, "Sn 5p": 0.32}}, "ground_state": {"method": "r²SCAN", "program": "our DFT code", "energy_above_hull_meV_per_atom": 64, "magnetic_order": "none"}, "notes_on_the_results": {"notes": ["Within 1.5 eV of the Fermi level the density of states, per eV and atom and averaged over about 0.1 eV, is highest (2.06) at the lower end of that range. Within 1.5 eV of the Fermi level it is lowest (0.32) at +0.70 eV.", "The remaining notes are on the crystal's structure and ground state.", "The crystal's relaxation began in space group Pmc2_1 with 8 atoms in the primitive cell, and ended within 0.03 Å of the higher symmetry of space group Pmma.", "The crystal lies 64 meV per atom above another structure of this formula, one built by analogy with a form of NiIrGe₂, in space group Pnnm."]}, "run_times": {"this_property": ["Our DFT code, r²SCAN single point with density of states (8 atoms, 315 k-points, 2,040-point k-mesh for the density of states): 63 s on 16 vCPUs (Intel Xeon)."]}}